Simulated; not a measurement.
{"material": "I4/mmm Pa(110) on P4₂/mnm MgF₂(101)", "family": "metals on semiconductors and insulators", "design": {"substrate": "MgF2", "film": "Pa", "fit": 1}, "method": "One abrupt interface between two stoichiometric slabs in vacuum, at 0 K, with the film strained to the substrate. Indices are on the axes of each space group's standard setting. Each crystal was relaxed beforehand in r²SCAN+rVV10 in VASP. The learned potential PET-MAD ranked its faces and endings, and with D3 chose the arrangement, and but for magnetic metals and some other magnets set the film's thinning and inner displacements and each slab's far face, which DFT holds as they are. r²SCAN+rVV10 in our DFT code (PAW, 480 eV, dipole correction) relaxed up to 6 Å on each side of the interface, and the same atoms of each slab alone, for up to three pairs of endings. The values are those of the pair with the highest work of separation less the cost of its two cuts, which is the potential's less what the bare slabs gain in DFT. Band edges are those of the unstrained bulk crystals in HSE06, plus any spin–orbit shift from r²SCAN in VASP, lined up by the atoms' potentials in each slab's middle, and followed to the interface along any field there.", "check_against_measurements": {"summary": "The barriers were compared with published measurements on 249 pairs, whatever face was measured and with a pair's two barriers related by its measured gap, and were 0.45 eV off for electrons and 0.53 for holes (root mean square), with the largest misses on wide gaps. Their differences between two substrates under one metal beat predicting none, though for electrons only narrowly without the gaps of over 5 eV, but those between two metals on one substrate didn't: they were 0.44 eV off against 0.38, though 70% of those measured at 0.2 eV or more had the right sign. The works were compared with those of 62 pairs, mostly from liquid drops on ceramics or glass and then raised by 28% (the median by which the solid metals' calculated surface energies exceed their liquids' measured surface tensions), and were 0.76 J/m² too high on average, most of all on nitrides, SiC and diamond, and their differences were worse than predicting none (1.04 against 0.54 J/m²). The dipole is unchecked. Where two metals' barriers were calculated to differ by 0.65 eV or more, the measured difference was typically a third of that, so a ranking of metals is the calculation's, and may not hold in real contacts. The 25 electron barriers that were calculated at 0.6 eV or less, with 1.5 eV or more for holes, were 0.5 eV too low on average. About a fifth of the library was added after this comparison: most of its magnets, ordered alloys and semimetals, every crystal of over 24 atoms, and those with Pr, Nd or a noble gas. Eleven electron barriers with those metals, seven of them Cr's, were then 0.77 eV off, or 0.43 without Cr on BN, which was 2.2 eV too low. Three more were stopped unfinished.", "properties": {"electron barrier": {"bar": "missed, with an error in a change of substrate of 0.63 eV, against a bar of 0.40 and 1.31 for predicting no change", "least_change_taken_as_resolved": "0.65 eV"}, "hole barrier": {"bar": "missed, with an error in a change of substrate of 0.80 eV, against a bar of 0.40 and 1.71 for predicting no change", "least_change_taken_as_resolved": "0.8 eV"}}, "failed": {"a barrier's change between two metals on one substrate": "an error of 0.44 eV, against a bar of 0.40 and 0.38 for predicting no change", "work of separation": "an error in a change of 1.04 J/m², against a bar of 0.45 and 0.54 for predicting no change"}}, "known_limit": "Against measurements of liquid metals on crystals with a gap, this method's works of separation did worse than predicting no change. They are those of ideal, clean faces, and can be many times the measured ones, above all on diamond, SiC and nitrides.", "warnings": ["Nothing tests how far the two crystals would react in time, or whether this interface could be grown. Other faces, endings or oxygen contents can give very different values."], "caution": "Some of these results are doubtful; see the notes after them.", "substrate": {"formula": "MgF2", "space_group": "P4_2/mnm", "lattice_lengths_A": [4.586, 4.586, 3.027], "face": "(101)", "cells_in_the_ending": 1, "outer_planes_before_relaxing": "F₂, Mg₂ at 0.8 Å, F₂ at 1.5 Å, F₂ at 2.5 Å", "on_the_relaxed_bare_face": "each element's outermost atom lies at a depth of 0.0 Å for F and 0.8 Å for Mg", "hse06_gap_eV": 9.63, "r2scan_rvv10_gap_without_spin_orbit_coupling_eV": 8.14, "spin_orbit_coupling_included": false, "bare_ionisation_energy_eV": 10.64, "bare_electron_affinity_eV": 1.01}, "film": {"formula": "Pa", "space_group": "I4/mmm", "lattice_lengths_A": [3.911, 3.911, 3.18], "face": "(110)", "cells_in_the_ending": 1, "outer_planes_before_relaxing": "Pa, Pa at 2.8 Å", "note": "The lattice lengths are the unstrained crystal's, and the bare levels the strained film's.", "bare_work_function_eV": 3.81}, "fit": "6 cells of Pa(110) on 2 of MgF₂(101), with [1-10] along [10-1], in 50.4 Å² and 126 atoms; the film is strained by −0.7% and −3.9% in the plane and +3.0% along its normal", "values": {"electron_barrier_eV": 2.38, "hole_barrier_eV": 7.25, "work_of_separation_J_per_m2": 0.83, "shortest_distance_across_A": 2.49, "interface_dipole_eV": 0.42}, "standard_errors": {}, "definitions": {"electron_barrier_eV": "The substrate's conduction edge less the Fermi level.", "hole_barrier_eV": "The Fermi level less the substrate's valence edge.", "work_of_separation_J_per_m2": "The energy to part the interface into two relaxed slabs, with the film still strained.", "shortest_distance_across_A": "The shortest distance between an atom of the substrate and one of the film.", "interface_dipole_eV": "How far joining raises the film's levels against the substrate's, from where a common vacuum level puts them."}, "search": ["the learned potential PET-MAD, with D3's dispersion, relaxed 32 placings, and has a work of separation of 1.25 J/m² for this one", "MgF₂ ends, before relaxing and in one cell of its face, in F₂, Mg₂ at 0.8 Å, F₂ at 1.5 Å, F₂ at 2.5 Å"], "other_endings": [], "bonding": "shortest distance across 2.49 Å (Pa–F, the film's atom first); contacts within 1.17 times their covalent radii and 0.7 Å of both atoms' shortest: Pa–F 7.9 per nm² at 2.49–2.63 Å, Pa–Mg 7.9 per nm² at 3.81–3.95 Å", "structure": {"cell_A": [[0.0, 5.495, 0.0], [-9.173, 0.0, 0.0], [0.0, 0.0, 48.0]], "symbols": "F F Mg Mg F F F F Mg Mg F F F F Mg Mg F F F F Mg Mg F F F F Mg Mg F F F F Mg Mg F F F F Mg Mg F F F F Mg Mg F F F F Mg Mg F F F F Mg Mg F F F F Mg Mg F F F F Mg Mg F F F F Mg Mg F F F F Mg Mg F F F F Mg Mg F F F F Mg Mg F F Pa Pa Pa Pa Pa Pa Pa Pa Pa Pa Pa Pa Pa Pa Pa Pa Pa Pa Pa Pa Pa Pa Pa Pa Pa Pa Pa Pa Pa Pa", "substrate_atoms": 96, "positions_from_the_learned_potential_A": [[-3.21, 5.0, 7.41], [-3.68, 2.26, 7.41], [-4.46, 0.72, 8.2], [-2.42, 3.47, 8.19], [-1.4, 1.84, 8.86], [-0.9, 4.58, 8.86], [-3.2, 3.35, 9.98], [-3.68, 0.6, 9.98], [-4.61, 4.5, 10.7], [-2.27, 1.75, 10.7], [-1.4, 0.16, 11.46], [-0.9, 2.9, 11.46], [-3.2, 1.68, 12.47], [-3.68, 4.43, 12.47], [-4.59, 2.84, 13.24], [-2.29, 0.09, 13.24], [-1.39, 4.0, 14.0], [-0.9, 1.25, 14.0], [-3.2, 0.01, 15.0], [-3.68, 2.76, 15.0], [-4.59, 1.17, 15.76], [-2.29, 3.92, 15.76], [-1.39, 2.33, 16.53], [-0.9, 5.08, 16.53], [-3.2, 3.84, 17.52], [-3.68, 1.1, 17.52], [-4.59, 5.0, 18.29], [-2.29, 2.25, 18.29], [-1.39, 0.66, 19.05], [-0.9, 3.41, 19.05], [-3.2, 2.18, 20.05], [-3.68, 4.92, 20.05], [-4.59, 3.33, 20.81], [-2.29, 0.59, 20.81], [-1.37, 4.51, 21.6], [-0.93, 1.76, 21.6], [-3.2, 0.5, 22.61], [-3.68, 3.26, 22.61], [-4.59, 1.67, 23.34], [-2.27, 4.41, 23.34], [-1.38, 2.84, 24.17], [-0.92, 0.09, 24.17], [-3.17, 4.35, 25.17], [-3.64, 1.61, 25.12], [-4.51, 5.49, 25.9], [-2.31, 2.78, 25.94], [-1.53, 1.11, 26.6], [-0.77, 3.86, 26.61], [-7.79, 5.0, 7.41], [-8.26, 2.26, 7.41], [-9.04, 0.72, 8.2], [-7.01, 3.47, 8.19], [-5.99, 1.84, 8.86], [-5.48, 4.58, 8.86], [-7.78, 3.35, 9.98], [-8.27, 0.6, 9.98], [-0.02, 4.5, 10.7], [-6.86, 1.75, 10.7], [-5.98, 0.16, 11.46], [-5.48, 2.9, 11.46], [-7.78, 1.68, 12.47], [-8.27, 4.43, 12.47], [0.0, 2.84, 13.24], [-6.88, 0.09, 13.24], [-5.97, 4.0, 14.0], [-5.49, 1.25, 14.0], [-7.78, 0.01, 15.0], [-8.27, 2.76, 15.0], [0.0, 1.17, 15.76], [-6.88, 3.92, 15.76], [-5.97, 2.33, 16.53], [-5.49, 5.08, 16.53], [-7.78, 3.84, 17.52], [-8.27, 1.1, 17.52], [0.0, 5.0, 18.29], [-6.88, 2.25, 18.29], [-5.97, 0.66, 19.05], [-5.49, 3.41, 19.05], [-7.78, 2.18, 20.05], [-8.27, 4.92, 20.05], [0.0, 3.33, 20.81], [-6.88, 0.59, 20.81], [-5.96, 4.5, 21.61], [-5.5, 1.76, 21.61], [-7.79, 0.51, 22.61], [-8.27, 3.25, 22.61], [-0.03, 1.66, 23.34], [-6.87, 4.41, 23.34], [-5.97, 2.84, 24.16], [-5.5, 0.09, 24.16], [-7.83, 4.36, 25.12], [-8.3, 1.6, 25.17], [-9.15, 0.03, 25.96], [-6.96, 2.75, 25.89], [-5.71, 1.39, 26.6], [-5.76, 4.13, 26.6], [-1.69, 1.82, 40.59], [-3.22, 1.78, 37.79], [-1.68, 1.76, 34.98], [-3.69, 1.82, 32.37], [-0.2, 3.83, 28.98], [-3.22, 4.57, 40.59], [-4.75, 4.53, 37.79], [-3.21, 4.51, 34.98], [-4.83, 4.78, 31.8], [-2.09, 1.12, 28.97], [-4.75, 1.82, 40.59], [-6.28, 1.78, 37.79], [-4.73, 1.76, 34.98], [-6.73, 2.0, 31.86], [-3.31, 3.97, 29.47], [-6.28, 4.57, 40.59], [-7.81, 4.53, 37.79], [-6.26, 4.51, 34.98], [-7.9, 4.57, 32.35], [-4.97, 1.6, 28.92], [-7.81, 1.82, 40.59], [-0.16, 1.78, 37.79], [-7.79, 1.76, 34.98], [-0.65, 1.97, 32.25], [-6.54, 4.29, 28.93], [-0.17, 4.57, 40.59], [-1.69, 4.53, 37.79], [-0.15, 4.51, 34.98], [-1.72, 4.69, 32.09], [-8.11, 1.23, 29.48]], "relaxed_positions_A": [[-3.21, 5.0, 7.41], [-3.68, 2.26, 7.41], [-4.46, 0.72, 8.2], [-2.42, 3.47, 8.19], [-1.4, 1.84, 8.86], [-0.9, 4.58, 8.86], [-3.2, 3.35, 9.98], [-3.68, 0.6, 9.98], [-4.61, 4.5, 10.7], [-2.27, 1.75, 10.7], [-1.4, 0.16, 11.46], [-0.9, 2.9, 11.46], [-3.2, 1.68, 12.47], [-3.68, 4.43, 12.47], [-4.59, 2.84, 13.24], [-2.29, 0.09, 13.24], [-1.39, 4.0, 14.0], [-0.9, 1.25, 14.0], [-3.2, 0.01, 15.0], [-3.68, 2.76, 15.0], [-4.59, 1.17, 15.76], [-2.29, 3.92, 15.76], [-1.39, 2.33, 16.53], [-0.9, 5.08, 16.53], [-3.2, 3.84, 17.52], [-3.68, 1.1, 17.52], [-4.59, 5.0, 18.29], [-2.29, 2.25, 18.29], [-1.39, 0.66, 19.05], [-0.9, 3.41, 19.05], [-3.2, 2.18, 20.05], [-3.68, 4.92, 20.05], [-4.59, 3.33, 20.81], [-2.29, 0.59, 20.81], [-1.39, 4.49, 21.59], [-0.91, 1.75, 21.59], [-3.2, 0.51, 22.58], [-3.69, 3.27, 22.6], [-4.59, 1.67, 23.35], [-2.29, 4.42, 23.36], [-1.39, 2.84, 24.13], [-0.91, 0.1, 24.13], [-3.2, 4.34, 25.16], [-3.66, 1.6, 25.1], [-4.57, 5.5, 25.9], [-2.29, 2.76, 25.92], [-1.47, 1.15, 26.61], [-0.84, 3.9, 26.63], [-7.79, 5.0, 7.41], [-8.26, 2.26, 7.41], [-9.04, 0.72, 8.2], [-7.01, 3.47, 8.19], [-5.99, 1.84, 8.86], [-5.48, 4.58, 8.86], [-7.78, 3.35, 9.98], [-8.27, 0.6, 9.98], [-0.02, 4.5, 10.7], [-6.86, 1.75, 10.7], [-5.98, 0.16, 11.46], [-5.48, 2.9, 11.46], [-7.78, 1.68, 12.47], [-8.27, 4.43, 12.47], [0.0, 2.84, 13.24], [-6.88, 0.09, 13.24], [-5.97, 4.0, 14.0], [-5.49, 1.25, 14.0], [-7.78, 0.01, 15.0], [-8.27, 2.76, 15.0], [0.0, 1.17, 15.76], [-6.88, 3.92, 15.76], [-5.97, 2.33, 16.53], [-5.49, 5.08, 16.53], [-7.78, 3.84, 17.52], [-8.27, 1.1, 17.52], [0.0, 5.0, 18.29], [-6.88, 2.25, 18.29], [-5.97, 0.66, 19.05], [-5.49, 3.41, 19.05], [-7.78, 2.18, 20.05], [-8.27, 4.92, 20.05], [0.0, 3.33, 20.81], [-6.88, 0.59, 20.81], [-5.97, 4.5, 21.59], [-5.48, 1.74, 21.58], [-7.78, 0.52, 22.59], [-8.27, 3.26, 22.58], [-0.0, 1.68, 23.36], [-6.87, 4.42, 23.35], [-5.97, 2.84, 24.12], [-5.47, 0.08, 24.12], [-7.8, 4.35, 25.11], [-8.27, 1.59, 25.17], [-9.18, 0.0, 25.91], [-6.88, 2.75, 25.9], [-5.79, 1.32, 26.66], [-5.67, 4.07, 26.66], [-1.94, 1.26, 40.45], [-3.46, 1.22, 37.64], [-1.92, 1.2, 34.83], [-3.42, 1.19, 32.06], [-0.4, 3.95, 29.09], [-3.47, 4.01, 40.45], [-4.99, 3.97, 37.64], [-3.45, 3.95, 34.83], [-4.97, 3.96, 31.98], [-1.93, 1.19, 29.06], [-4.99, 1.26, 40.45], [-6.52, 1.22, 37.64], [-4.98, 1.2, 34.83], [-6.48, 1.2, 32.01], [-3.47, 3.97, 29.33], [-6.52, 4.01, 40.45], [-8.05, 3.97, 37.64], [-6.51, 3.95, 34.83], [-8.03, 3.94, 32.04], [-5.01, 1.26, 29.14], [-8.05, 1.26, 40.45], [-0.41, 1.22, 37.64], [-8.03, 1.2, 34.83], [-0.4, 1.18, 32.02], [-6.47, 4.0, 29.17], [-0.41, 4.01, 40.45], [-1.94, 3.97, 37.64], [-0.39, 3.95, 34.83], [-1.9, 3.94, 32.01], [-8.01, 1.23, 29.36]], "largest_force_eV_per_A": 0.253}, "notes_on_the_results": {"warnings": ["Relaxation hadn't settled in the joined cell (0.25 eV/Å)."]}, "run_times": ["structure search with the learned potential PET-MAD and D3 (126 atoms): 350 s on 16 vCPUs (AMD EPYC).", "r²SCAN+rVV10 potentials and edges of a bulk crystal in our DFT code (6 atoms): 3 s on 16 vCPUs (AMD EPYC).", "HSE06 band edges of a bulk crystal in our DFT code (6 atoms): 5 s on 16 vCPUs (Intel Xeon).", "r²SCAN+rVV10 relaxation of a slab in our DFT code, 4 runs (30 to 126 atoms): 500 to 4,251 s each on 16 vCPUs (AMD EPYC).", "r²SCAN+rVV10 single point of a slab in our DFT code, 2 runs (30 to 126 atoms): 259 to 996 s each on 16 vCPUs (AMD EPYC).", "r²SCAN+rVV10 relaxation of a slab in our DFT code (96 atoms): 59 s on 16 vCPUs (AMD EPYC).", "r²SCAN+rVV10 single point of a slab in our DFT code (96 atoms): 92 s on 16 vCPUs (AMD EPYC)."]}